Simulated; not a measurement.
{"property": "segregation of a dopant, solute or vacancy to a planar fault", "host": "Pt", "host_structure": "fcc", "fault": "top of the slip by 1/6[1 1 -2] on (1 1 1)", "guest": "Ag on a site of Pt", "series": ["Guests on sites of Pt at the top of the slip by 1/6[1 1 -2] on (1 1 1) in fcc Pt"], "definition": "A segregation energy is that of the cell with the guest at a site, less that with it at the reference, 10.3 Å from the fault's middle. A negative one means that the fault binds the guest. The crystal has slipped by 0.88 of the vector, where its energy is highest, so a negative one lowers the barrier to slip.", "method": "r²SCAN, with plane waves and PAW, in a fixed periodic cell of 120 sites, in which the faults lie 23 Å apart and the guest 9.7 Å from its images. The learned potential PET-MAD, which knows no charge, relaxed 15 starts, with the guest or its neighbours pushed off each site. r²SCAN relaxed every atom, from each ideal site, keeping each start's symmetry, with each atomic plane's centre held sideways. The plane waves faded out smoothly about a cutoff of 570 eV, with Gaussian smearing of 0.2 eV, and energies are taken to zero width. It was relaxed on 4×4×1 k-points, and its energy is on 7×7×2. The DFT code's search for lower electronic states ran on each final structure, on the coarser mesh, and included magnetic ones. PBEsol and RPBE repeated the main sites as single points on r²SCAN's structures, at 330 and 330 eV. The structures were scaled by 0.994 for PBEsol and 1.013 for RPBE, which brings the pure host to that functional's own volume. There is no spin–orbit coupling, and no vibration or temperature. Neighbours are listed out to 3.40 Å, or to 1.22 times the nearest one's distance if that is more.", "known_errors": "These segregation energies haven't been checked against measurements. Wider or longer cells, or denser k-meshes, moved the energies of ten substitutional solutes in nonmagnetic elemental metals by 0.005 eV (5%) on average, and at most by 0.02. Larger cells weren't tried in compounds. A search with three times the starts and no symmetry changed one of 13 cases drawn at random, none of them an interstitial, by over 0.01 eV. That was Ni in TiN, by 0.06, which can leave its site in several directions. A metal's expansion is an estimate, corrected by the finer mesh's stress and a guessed stiffness, and can differ by 0.05 Å from its relaxed structure's.", "segregation_energy_on_the_site_nearest_the_fault's_middle_eV": {"r2SCAN": -0.063, "PBEsol": -0.058, "RPBE": -0.066}, "agreement": "The methods agree on the sign. They span 0.008, or 13% of their mean size.", "sites": [{"height_ang": -1.17, "segregation_energy_eV": {"r2SCAN": -0.063, "PBEsol": -0.058, "RPBE": -0.066}, "r2SCAN": {"without_the_guest": {"neighbours_ang": "8 Pt at 2.787, 3 Pt at 2.806, 1 Pt at 2.950", "bader_charge_e": -0.01}, "neighbours_ang": "4 Pt at 2.796, 2 Pt at 2.805, 2 Pt at 2.814, 3 Pt at 2.829, 1 Pt at 2.918", "move_off_the_site_ang": 0.03, "bader_charge_e": 0.31, "segregation_on_the_coarser_mesh_eV": -0.063}}, {"height_ang": -3.47, "segregation_energy_eV": {"r2SCAN": -0.057, "PBEsol": -0.046, "RPBE": -0.048}, "r2SCAN": {"without_the_guest": {"neighbours_ang": "3 Pt at 2.782, 6 Pt at 2.787, 3 Pt at 2.806", "bader_charge_e": 0.01}, "neighbours_ang": "6 Pt at 2.794, 6 Pt at 2.809", "move_off_the_site_ang": 0.03, "bader_charge_e": 0.32, "segregation_on_the_coarser_mesh_eV": -0.057}}, {"height_ang": -5.74, "segregation_energy_eV": {"r2SCAN": -0.001}, "r2SCAN": {"without_the_guest": {"neighbours_ang": "6 Pt at 2.784, 6 Pt at 2.787", "bader_charge_e": 0.0}, "neighbours_ang": "12 Pt at 2.793", "move_off_the_site_ang": 0.01, "bader_charge_e": 0.32, "segregation_on_the_coarser_mesh_eV": -0.002}}, {"height_ang": -8.01, "segregation_energy_eV": {"r2SCAN": 0.002}, "r2SCAN": {"without_the_guest": {"neighbours_ang": "12 Pt at 2.786", "bader_charge_e": 0.0}, "neighbours_ang": "6 Pt at 2.794, 6 Pt at 2.797", "move_off_the_site_ang": 0.0, "bader_charge_e": 0.32, "segregation_on_the_coarser_mesh_eV": -0.001}}, {"height_ang": -10.29, "role": "the reference", "stands_at_eV": 0.0, "r2SCAN": {"without_the_guest": {"neighbours_ang": "12 Pt at 2.787", "bader_charge_e": 0.0}, "neighbours_ang": "6 Pt at 2.794, 6 Pt at 2.799", "move_off_the_site_ang": 0.0, "bader_charge_e": 0.32}}], "change_in_the_fault's_energy_for_each_percent_of_those_sites_mJ_per_m2": {"about": "It's an estimate for dilute guests spread at random, with no segregation. One part sums the energies on the 6 atomic planes of Pt nearest the fault, and is uncertain by about 0.7, from the reference alone. The other is from the fault's own stress, as each per cent changes the lattice by +0.026%, taken as alike along all axes.", "r2SCAN": -4.6, "its_parts": {"from_the_sites": -5.8, "from_the_lattice": 1.2}}, "relaxation_volume_at_the_reference_from_the_cell's_pressure_r2SCAN_ang3": 1.2, "clean_fault_r2SCAN": {"energy_mJ_per_m2": 338, "expansion_along_the_normal_ang": 0.09, "volume_for_each_site_ang3": 15.37}, "perfect_crystal_r2SCAN": {"space_group": "Fm-3m (225)", "unstrained_cell_to_which_the_indices_refer": {"a_ang": 3.942, "b_ang": 3.942, "c_ang": 3.942, "alpha": 90.0, "beta": 90.0, "gamma": 90.0}, "bulk_modulus_at_fixed_shape_and_sites_GPa": 271}, "structures_r2SCAN": {"about": "The atoms are those nearest the guest, in Å from it, with z along the fault's normal.", "cell_ang": [[8.361, -4.827, 0.0], [0.0, 9.655, 0.0], [-0.167, 1.513, 22.847]], "at_a_height_of_-1.17_ang": ["Ag 0.000 0.000 0.000", "Pt -1.390 2.424 -0.026", "Pt -0.161 1.544 2.326", "Pt 1.405 -2.418 -0.027", "Pt 1.258 -0.913 2.325", "Pt -1.401 -2.429 -0.036", "Pt -2.805 -0.001 -0.035", "Pt 1.410 2.434 -0.033", "Pt 2.815 0.002 -0.035", "Pt -1.388 -0.804 -2.329", "Pt 0.006 1.611 -2.325", "Pt 1.400 -0.804 -2.326", "Pt -1.554 -0.899 2.300", "Pt 2.615 1.508 2.296", "Pt -2.777 1.610 -2.328", "Pt 0.006 -3.213 -2.328", "Pt 2.789 1.610 -2.328", "Pt -2.942 1.509 2.300", "Pt -0.163 -3.304 2.300", "Pt -0.161 -0.095 4.597", "Pt 1.228 3.929 2.306", "Pt 4.017 -0.903 2.305", "Pt -1.565 3.931 2.307", "Pt 2.623 -3.322 2.306", "Pt -4.171 2.416 -0.038", "Pt 0.008 -4.823 -0.036", "Pt -4.176 -2.413 -0.042", "Pt -2.778 -3.213 -2.340", "Pt -1.386 4.019 -2.337", "Pt 2.789 -3.211 -2.337"], "at_the_reference": ["Ag 0.000 0.000 0.000", "Pt 1.396 2.420 0.001", "Pt 2.794 -0.001 0.001", "Pt -2.794 -0.001 0.001", "Pt -1.397 2.420 0.002", "Pt -1.397 -2.420 0.001", "Pt 1.397 -2.421 0.001", "Pt 1.398 0.807 2.286", "Pt 1.399 -0.808 -2.285", "Pt -1.399 0.807 2.286", "Pt -1.400 -0.808 -2.285", "Pt 0.000 1.615 -2.286", "Pt 0.000 -1.616 2.286", "Pt 2.784 1.608 -2.270", "Pt -2.785 1.608 -2.270", "Pt -2.785 -1.608 2.271", "Pt 0.000 -3.216 -2.271", "Pt 2.785 -1.608 2.271", "Pt 0.000 3.215 2.272", "Pt 0.000 1.608 4.546", "Pt 1.392 -0.805 4.546", "Pt -1.393 -0.805 4.546", "Pt 1.393 0.804 -4.549", "Pt 0.000 -1.608 -4.548", "Pt -1.393 0.804 -4.548", "Pt 2.784 3.216 2.278", "Pt 4.177 -0.803 -2.277", "Pt -2.784 -3.217 -2.277", "Pt -1.394 4.019 -2.277", "Pt 2.784 -3.217 -2.277"]}, "run_times": ["r²SCAN relaxation of the perfect crystal, in the DFT code (1 atoms): 16 s on 8 vCPUs (AMD EPYC).", "r²SCAN single points of the perfect crystal, in the DFT code (10 atoms): 279 s on 8 vCPUs (AMD EPYC).", "r²SCAN relaxations and single points along a slip, in the DFT code, 2 runs (10 atoms): 552 to 7,448 s each on 16 vCPUs (Intel Xeon, Intel Xeon 6975P-C).", "a search of a guest's sites and forms on the learned potential PET-MAD (120 atoms): 56 s on 16 vCPUs (AMD EPYC).", "r²SCAN runs of the wide cell without a guest, in the DFT code, 2 runs (120 atoms): 298 to 2,115 s each on 16 vCPUs (Intel Xeon 6975P-C).", "r²SCAN relaxation and single point of a guest at one site, in the DFT code, 4 runs (120 atoms): 1,533 to 2,118 s each on 32 vCPUs (AMD EPYC, AMD EPYC 9755, Intel Xeon).", "r²SCAN relaxation and single point of a guest at one site, in the DFT code (120 atoms): 87 s on one H100.", "PBEsol search for the perfect crystal's volume, in the DFT code (1 atoms): 5 s on 8 vCPUs (AMD EPYC).", "PBEsol single points on r²SCAN's structures, in the DFT code, 3 runs (120 atoms): 1,583 to 2,654 s each on 16 vCPUs (Intel Xeon).", "RPBE search for the perfect crystal's volume, in the DFT code (1 atoms): 5 s on 8 vCPUs (AMD EPYC).", "RPBE single points on r²SCAN's structures, in the DFT code, 3 runs (120 atoms): 862 to 1,046 s each on 16 vCPUs (AMD EPYC, AMD EPYC 9755, Intel Xeon)."]}